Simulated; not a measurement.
{"property": "nucleation of a metal on a surface: a small cluster, flat against heaped", "metal": "Sb", "atoms": 2, "substrate": "monolayer MoS₂", "series": ["Sb clusters on monolayer MoS₂, by the number of atoms", "Clusters of 2 atoms on monolayer MoS₂, by the metal", "Clusters of 2 Sb atoms, by the substrate"], "slab": "It's one free-standing layer. Its cell has 48 atoms.", "method": "Plane-wave PAW DFT, with a dipole correction, a 2×2 k-mesh and 0.03 eV of Gaussian smearing, from which the energies are extrapolated to none. r²SCAN+rVV10 (cutoff 450 eV) chose the structures. PBEsol (420 eV) and rev-vdW-DF2 (420 eV) relaxed those again wherever they give a value, with no wider search. Each of these has its own lattice constant. HSE06+D3(BJ) (420 eV) gives single points on r²SCAN+rVV10's structures. In the DFT code each final energy had a search for lower electronic states with collinear spins, which doesn't try every magnetic order. There is no spin–orbit, zero-point or thermal term, and no vibrations were calculated. The free atom is in each method's lowest state, which needn't be the real atom's.", "search": "The learned potentials PET-MAD-S v1.6.0 and PET-OMat-S v1.0.0 (with D3) and a third one relaxed 350 random, grown and altered starts, and any that split or came within 4.3 Å of its periodic image was dropped. r²SCAN+rVV10 at 450 eV on a 1×1 k-mesh shifted off Γ began to relax 14 of their low structures, and went on with 8, of which 4 had the full settings. A potential also chose some of the relaxations' steps, but every structure here ends on DFT's own forces (at most 0.06 eV/Å, or 0.08 in the other relaxed methods).", "definitions": "A cluster is heaped if an atom sits on top of others, or stands over 1.2 Å above one and clearly further from the slab, so an upright one counts. Any other is called flat, and can be tilted, puckered or even three-dimensional. Either may be a saddle. One under which a bond of the slab has parted counts apart, as reacted. Reactions, alloying and defects weren't searched for. But for their difference, the energies are of the lower of flat and heaped, and a positive binding is a gain.", "known_errors": "This method missed our own marks against measurements. In r²SCAN+rVV10, dimers' binding on metals had a median error of 47% (0.09 eV; always guessing the measured median gives 34%), too strong in 6 of 14, with the right sign in 10 of 11 changes over 0.1 eV. Lone atoms' binding, nearly all on metals, had a median error of 26% (0.53 eV; always guessing the measured median gives 15%), too strong in 21 of 26, with the right sign in 48 of 62 changes over 0.1 eV. Whether the flat cluster of six is the lower gave the observed wetting in 50 of 59 pairs, and wrongly said 'wets' in 9 and 'does not wet' in 0, while guessing that metals alone are wetted gets 50. No nitride, silica or passivated face was among these. A search of twice the effort from another seed, on 25 random pairs of this sort, ended over 0.1 eV lower for 8 of 129 structures and as much higher for 1 (by at most 1.2 eV, or 11% of that one's binding against free atoms). It found 6 forms that the first hadn't, and missed 3. With a denser mesh (and a metal one layer thicker) or a wider sheet, the binding per atom of 12 clusters of four against free atoms moved by at most 0.09 eV (2%). Heaped less flat moved by at most 0.11 eV (10% of its mean size), but for one case whose new search missed the lowest heap, by 2.0 eV.", "energies_eV": {"heaped less flat, for the whole cluster (positive if flat is lower)": {"r²SCAN+rVV10": 0.06, "PBEsol": 0.04, "HSE06+D3(BJ)": 0.15}, "binding per atom, against lone adatoms": {"r²SCAN+rVV10": 1.31, "PBEsol": 1.37, "rev-vdW-DF2": 1.35, "HSE06+D3(BJ)": 1.26}, "binding of the last atom, against a lone adatom": {"r²SCAN+rVV10": 2.62, "PBEsol": 2.74, "rev-vdW-DF2": 2.7, "HSE06+D3(BJ)": 2.53}, "binding per atom, against free atoms": {"r²SCAN+rVV10": 1.59, "PBEsol": 1.84, "rev-vdW-DF2": 1.85, "HSE06+D3(BJ)": 1.75}}, "agreement_on_the_sign": {"heaped less flat, for the whole cluster (positive if flat is lower)": "too close to tell, as a value is within 0.05 eV of zero", "binding per atom, against lone adatoms": "all 4 methods agree"}, "changes_of_form": ["In rev-vdW-DF2 the heaped cluster became flat."], "structures_in_r²SCAN+rVV10": {"surface_cell_ang": [[12.69, 0.0], [6.34, 10.99]], "flat": {"shape": "a line", "raised_atoms": 0, "distances_between_neighbours_ang": [2.49], "each_atom's_nearest_in_the_slab_ang": ["S 3.56", "S 3.66"], "heights_over_the_clean_slab's_highest_atom_but_H_ang": [3.52, 3.3], "largest_move_of_a_slab_atom_but_H_ang": 0.01, "bader_charge_e": 0.09, "atoms'_Hirshfeld_moments_muB": [0.0, 0.0], "moment_of_the_cell_muB": 0.0, "highest_filled_and_lowest_empty_level_on_the_mesh_from_the_vacuum_eV": [-5.74, -4.16], "binding_within_the_cluster_lifted_off_and_frozen_eV": 2.82, "binding_of_that_frozen_cluster_to_the_slab_eV": 0.35, "distance_to_its_periodic_image_ang": 10.6, "atoms_from_its_middle_ang": ["Sb -0.02 -1.24 0.11", "Sb 0.02 1.24 -0.11"], "nearest_slab_atoms_ang": ["S 0.01 -1.70 -3.41", "S 1.61 1.06 -3.41", "S -1.58 1.06 -3.41"]}, "heaped": {"shape": "a line", "raised_atoms": 1, "distances_between_neighbours_ang": [2.48], "each_atom's_nearest_in_the_slab_ang": ["S 4.71", "S 3.48"], "heights_over_the_clean_slab's_highest_atom_but_H_ang": [4.64, 3.21], "largest_move_of_a_slab_atom_but_H_ang": 0.01, "bader_charge_e": 0.06, "atoms'_Hirshfeld_moments_muB": [0.0, 0.0], "moment_of_the_cell_muB": 0.0, "highest_filled_and_lowest_empty_level_on_the_mesh_from_the_vacuum_eV": [-5.86, -4.18], "binding_within_the_cluster_lifted_off_and_frozen_eV": 2.82, "binding_of_that_frozen_cluster_to_the_slab_eV": 0.29, "distance_to_its_periodic_image_ang": 11.1, "atoms_from_its_middle_ang": ["Sb -0.88 0.51 0.71", "Sb 0.88 -0.51 -0.71"], "nearest_slab_atoms_ang": ["S -0.25 0.16 -3.94", "S 1.34 -2.59 -3.93", "S 2.93 0.16 -3.93"]}}, "states_in_HSE06+D3(BJ)": {"flat": {"moment_of_the_cell_muB": 0.0, "highest_filled_and_lowest_empty_level_on_the_mesh_from_the_vacuum_eV": [-5.92, -3.98]}, "heaped": {"moment_of_the_cell_muB": 0.0, "highest_filled_and_lowest_empty_level_on_the_mesh_from_the_vacuum_eV": [-6.05, -4.02]}, "clean slab": {"band_edges_from_the_vacuum_on_a_3x3_mesh_through_Gamma_eV": [-6.38, -4.23]}, "D3's_part_of_heaped_less_flat_which_can_jump_with_coordination_eV": 0.16}, "lone_adatom": {"binding_against_the_free_atom_eV": {"r²SCAN+rVV10": 0.28, "PBEsol": 0.47, "rev-vdW-DF2": 0.5, "HSE06+D3(BJ)": 0.49}, "in_r²SCAN+rVV10": {"each_atom's_nearest_in_the_slab_ang": ["S 2.39"], "heights_over_the_clean_slab's_highest_atom_but_H_ang": [2.38], "largest_move_of_a_slab_atom_but_H_ang": 0.04, "bader_charge_e": 0.29, "atoms'_Hirshfeld_moments_muB": [0.9], "moment_of_the_cell_muB": 1.0, "highest_filled_and_lowest_empty_level_on_the_mesh_from_the_vacuum_eV": [-4.85, -4.39]}}, "free_atom's_unpaired_electrons": {"r²SCAN+rVV10": 3.0, "PBEsol": 3.0, "rev-vdW-DF2": 3.0, "HSE06+D3(BJ)": 3.0}, "clean_slab_in_r²SCAN+rVV10": {"band_edges_from_the_vacuum_on_a_3x3_mesh_through_Gamma_eV": [-6.16, -4.39]}, "run_times": ["relaxations with a learned potential, and not DFT, 6 runs (49 to 50 atoms): 1 to 12 s each on one shared H100.", "search for a cluster's structures on the learned potential PET-MAD-S v1.6.0, 2 runs (49 to 50 atoms): 52 to 146 s each on 8 vCPUs (Intel Xeon).", "search for a cluster's structures on the learned potential PET-OMat-S v1.0.0, 2 runs (49 to 50 atoms): 50 to 163 s each on 8 vCPUs (Intel Xeon).", "r²SCAN+rVV10 points of a first look at a cluster, in the DFT code, 4 runs (49 to 50 atoms): 59 to 510 s each on 8 vCPUs (AMD EPYC, AMD EPYC 9755, Intel Xeon).", "r²SCAN+rVV10 points of a first look at a cluster (first steps chosen on PET-MAD-S v1.6.0, corrected to them), in the DFT code, 6 runs (49 to 50 atoms): 86 to 232 s each on 8 vCPUs (AMD EPYC, AMD EPYC 9755, Intel Xeon).", "r²SCAN+rVV10 points of a first look at a cluster (first steps chosen on PET-OMat-S v1.0.0, corrected to them), in the DFT code, 8 runs (49 to 50 atoms): 77 to 266 s each on 8 vCPUs (AMD EPYC, AMD EPYC 9755, Intel Xeon).", "r²SCAN+rVV10 points that relax a cluster (first steps chosen on PET-MAD-S v1.6.0, corrected to them), in the DFT code, 2 runs (49 to 50 atoms): 63 to 283 s each on 8 vCPUs (AMD EPYC 9755).", "r²SCAN+rVV10 points that relax a cluster (first steps chosen on PET-OMat-S v1.0.0, corrected to them), in the DFT code, 2 runs (49 to 50 atoms): 46 to 288 s each on 8 vCPUs (AMD EPYC 9755).", "r²SCAN+rVV10 points that relax a cluster, with the search for lower states, in the DFT code, 2 runs (50 atoms): 183 to 219 s each on 16 vCPUs (AMD EPYC, Intel Xeon).", "r²SCAN+rVV10 points that relax a cluster, with the search for lower states (first steps chosen on PET-OMat-S v1.0.0, corrected to them), in the DFT code, 3 runs (49 to 50 atoms): 278 to 672 s each on 16 vCPUs (AMD EPYC 9755, Intel Xeon).", "r²SCAN+rVV10 points that relax a cluster, with the search for lower states (first steps chosen on PET-MAD-S v1.6.0, corrected to them), in the DFT code (50 atoms): 270 s on 16 vCPUs (Intel Xeon).", "PBEsol points that relax a cluster, with the search for lower states, in the DFT code (50 atoms): 174 s on 16 vCPUs (Intel Xeon).", "rev-vdW-DF2 points that relax a cluster, with the search for lower states, in the DFT code (50 atoms): 99 s on 16 vCPUs (AMD EPYC).", "HSE06+D3(BJ) single point of a cluster on its slab, with the search for lower states, in the DFT code, 3 runs (49 to 50 atoms): 1,092 to 1,584 s each on 32 vCPUs (AMD EPYC 9755).", "r²SCAN+rVV10 single points of a cluster lifted off its slab, with the search for lower states, in the DFT code, 2 runs (2 atoms): 46 to 96 s each on 8 vCPUs (AMD EPYC 9755).", "PBEsol points that relax a cluster, with the search for lower states (first steps chosen on PET-MAD-S v1.6.0, corrected to them), in the DFT code (50 atoms): 184 s on 16 vCPUs (AMD EPYC 9755).", "rev-vdW-DF2 points that relax a cluster, with the search for lower states (first steps chosen on PET-MAD-S v1.6.0, corrected to them), in the DFT code (50 atoms): 179 s on 16 vCPUs (Intel Xeon).", "r²SCAN+rVV10 scan of a sheet's lattice constant in the DFT code (3 atoms): 13 s on 8 vCPUs (AMD EPYC).", "r²SCAN+rVV10 relaxation of a clean slab (48 atoms): 125 s on 16 vCPUs (AMD EPYC).", "test of whether clusters break a slab's bonds, on the learned potential PET-MAD-S v1.6.0 (52 atoms): 73 s on 4 vCPUs (Intel Xeon).", "test of whether clusters break a slab's bonds, on the learned potential PET-OMat-S v1.0.0 (52 atoms): 54 s on 4 vCPUs (Intel Xeon).", "drawing of a cluster's random starts, 14 runs (49 to 54 atoms): 1 to 4 s each on 4 vCPUs (AMD EPYC, Intel Xeon).", "PBEsol scan of a sheet's lattice constant in the DFT code (3 atoms): 12 s on 8 vCPUs (AMD EPYC).", "PBEsol relaxation of a clean slab, 2 runs (48 atoms): 7 to 36 s each on 16 vCPUs (AMD EPYC).", "PBEsol points that relax a cluster, with the search for lower states (first steps chosen on PET-OMat-S v1.0.0, corrected to them), in the DFT code (49 atoms): 294 s on 16 vCPUs (Intel Xeon).", "rev-vdW-DF2 scan of a sheet's lattice constant in the DFT code (3 atoms): 16 s on 8 vCPUs (AMD EPYC).", "rev-vdW-DF2 relaxation of a clean slab, 2 runs (48 atoms): 13 to 48 s each on 16 vCPUs (AMD EPYC).", "rev-vdW-DF2 points that relax a cluster, with the search for lower states (first steps chosen on PET-OMat-S v1.0.0, corrected to them), in the DFT code (49 atoms): 152 s on 16 vCPUs (Intel Xeon).", "r²SCAN+rVV10 single point of a clean slab, with the search for lower states, in the DFT code (48 atoms): 108 s on 16 vCPUs (AMD EPYC).", "r²SCAN+rVV10 states of a free atom in the DFT code (1 atoms): 40 s on 8 vCPUs (AMD EPYC).", "r²SCAN+rVV10 single point of a clean slab, for its band edges, in the DFT code (48 atoms): 11 s on one H200.", "PBEsol single point of a clean slab, with the search for lower states, in the DFT code (48 atoms): 35 s on 16 vCPUs (AMD EPYC).", "PBEsol states of a free atom in the DFT code (1 atoms): 12 s on 8 vCPUs (AMD EPYC).", "rev-vdW-DF2 single point of a clean slab, with the search for lower states, in the DFT code (48 atoms): 43 s on 16 vCPUs (AMD EPYC).", "rev-vdW-DF2 states of a free atom in the DFT code (1 atoms): 35 s on 8 vCPUs (Intel Xeon).", "HSE06+D3(BJ) single point of a clean slab, with the search for lower states, in the DFT code (48 atoms): 298 s on 32 vCPUs (AMD EPYC).", "HSE06+D3(BJ) states of a free atom in the DFT code (1 atoms): 36 s on 8 vCPUs (Intel Xeon).", "HSE06+D3(BJ) single point of a clean slab, for its band edges, in the DFT code (48 atoms): 9 s on one H200."]}